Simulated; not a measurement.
{"series": "Pairs of Li on a site of Zn with a defect on a site of Zn in crystalline InGaZnO4 with Ga and Zn ordered, at the charge 0", "what_changes": "the partner", "about": "These values are gathered from the members' own records, and the series may have further members that aren't given here. A pair of members is compared in the methods that have both. The methods disagree on it if two put it in opposite orders, each by more than any stated margin, and it's otherwise too close to tell if one is within that margin. Signs are counted likewise. A percentage is null where the mean size is within the margin. Agreement between methods doesn't show that they're right.", "quantities": [{"quantity": "the relaxation volume, in Å³", "methods_and_checks": ["Plane-wave PAW DFT, from supercells' stresses, with each method on its own lattice. Against measurements, and as a share of their mean size, HSE06 missed the volumes of 12 dopants in Si, Ge, GaAs and diamond by 20% on average, the pressure shifts of 16 levels in Si, Ge, GaAs and InP by 19%, and the traceless dipoles of 6 defects in Si and diamond by 26%, with every clear sign right. Most of those levels' shifts are largely the band's own. No other host was checked, and so no oxide or nitride."], "members": [{"member": "Al on a site of Zn", "HSE06": -8.4, "DD-r²SCAN": -7.8, "r²SCAN": -7.9, "HSEsol": -7.6}, {"member": "Ga on a site of Zn", "HSE06": -4.8, "DD-r²SCAN": -4.5, "r²SCAN": -4.4, "HSEsol": -4.3}], "agreement": {"margin": 0.7, "all methods": {"on_each_member's_sign": {"agree": 2, "disagree": 0}, "on_each_pair's_order": {"agree": 1, "disagree": 0}}, "DD-r²SCAN against HSE06": {"on_each_member's_sign": {"agree": 2, "disagree": 0}, "on_each_pair's_order": {"agree": 1, "disagree": 0}, "mean_difference": 0.45, "mean_absolute_difference_as_percent_of_the_mean_size": 6.8, "mean_absolute_difference_in_changes_between_members_as_percent_of_their_mean_size": 8.3}, "r²SCAN against HSE06": {"on_each_member's_sign": {"agree": 2, "disagree": 0}, "on_each_pair's_order": {"agree": 1, "disagree": 0}, "mean_difference": 0.45, "mean_absolute_difference_as_percent_of_the_mean_size": 6.8, "mean_absolute_difference_in_changes_between_members_as_percent_of_their_mean_size": 2.8}, "HSEsol against HSE06": {"on_each_member's_sign": {"agree": 2, "disagree": 0}, "on_each_pair's_order": {"agree": 1, "disagree": 0}, "mean_difference": 0.65, "mean_absolute_difference_as_percent_of_the_mean_size": 9.8, "mean_absolute_difference_in_changes_between_members_as_percent_of_their_mean_size": 8.3}}}]}